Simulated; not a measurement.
{"series": "Diffusion of Nb in place of Si, with one Si vacancy, along grain boundaries of MoSi2 (C11b)", "what_changes": "the boundary", "about": "These values are gathered from the members' own records, and the series may have further members that aren't given here. A pair of members is compared in the methods that have both. The methods disagree on it if two put it in opposite orders, each by more than any stated margin, and it's otherwise too close to tell if one is within that margin. Signs are counted likewise. A percentage is null where the mean size is within the margin. Agreement between methods doesn't show that they're right.", "quantities": [{"quantity": "migration barrier in the easiest direction, in eV", "methods_and_checks": ["r²SCAN forms and saddles in the DFT code, from a learned potential's search, with the other methods as single points on those structures, scaled to their own lattices. They're at 0 K, with one defect in a small periodic cell. Each migration barrier counts from the lowest state in its own cell, so a boundary that binds the mover can have a higher one than the crystal and still carry more. A migration barrier leaves out the cost of forming the defect. Antisites weren't sought beside a guest, while one of the host's own defects stands for any small group that was found with that atom less or more. Too few measurements could be compared to pass or fail our migration barriers in conducting compounds. The mean error of r²SCAN was 1.56 eV for 3 loosely measured activation energies of guests in films of TiN (205% of their size, with all of ours too high). Such measurements disagree widely, and a film may have open gaps between its grains."], "members": [{"member": "(211) twin boundary", "r²SCAN": 3.51, "PBEsol": 3.5, "RPBE": 3.23}, {"member": "(112)[1-10] symmetric tilt boundary", "r²SCAN": 3.12, "PBEsol": 3.2, "RPBE": 2.9}, {"member": "(114)[1-10] symmetric tilt boundary", "r²SCAN": 3.01, "PBEsol": 2.86, "RPBE": 2.66}], "agreement": {"margin": 0.05, "all methods": {"on_each_member's_sign": {"agree": 3, "disagree": 0}, "on_each_pair's_order": {"agree": 3, "disagree": 0}}, "PBEsol against r²SCAN": {"on_each_member's_sign": {"agree": 3, "disagree": 0}, "on_each_pair's_order": {"agree": 3, "disagree": 0}, "mean_difference": -0.0267, "mean_absolute_difference_as_percent_of_the_mean_size": 2.5, "mean_absolute_difference_in_changes_between_members_as_percent_of_their_mean_size": 46.0}, "RPBE against r²SCAN": {"on_each_member's_sign": {"agree": 3, "disagree": 0}, "on_each_pair's_order": {"agree": 3, "disagree": 0}, "mean_difference": -0.283, "mean_absolute_difference_as_percent_of_the_mean_size": 8.8, "mean_absolute_difference_in_changes_between_members_as_percent_of_their_mean_size": 26.0}}}, {"quantity": "segregation energy of the lowest state, in eV (negative where it's bound)", "methods_and_checks": [{"for": ["(211) twin boundary", "(114)[1-10] symmetric tilt boundary"], "about": "r²SCAN forms and saddles in the DFT code, from a learned potential's search, with the other methods as single points on those structures, scaled to their own lattices. They're at 0 K, with one defect in a small periodic cell. Each migration barrier counts from the lowest state in its own cell, so a boundary that binds the mover can have a higher one than the crystal and still carry more. A migration barrier leaves out the cost of forming the defect. Antisites weren't sought beside a guest, while one of the host's own defects stands for any small group that was found with that atom less or more. Too few measurements could be compared to pass or fail our migration barriers in conducting compounds. The mean error of r²SCAN was 1.56 eV for 3 loosely measured activation energies of guests in films of TiN (205% of their size, with all of ours too high). Such measurements disagree widely, and a film may have open gaps between its grains. The perfect crystal's energy, from which a segregation energy counts, is corrected to a cell of 432 sites, by a method's own change there, or else by that of r²SCAN (or RPBE, for RPBE+D4). In MoSi2 and WSi2 a defect's energy can converge slowly with the cell's size. So a weak binding's sign may differ at a lower coverage. "}, {"for": ["(112)[1-10] symmetric tilt boundary"], "about": "r²SCAN forms and saddles in the DFT code, from a learned potential's search, with the other methods as single points on those structures, scaled to their own lattices. They're at 0 K, with one defect in a small periodic cell. Each migration barrier counts from the lowest state in its own cell, so a boundary that binds the mover can have a higher one than the crystal and still carry more. A migration barrier leaves out the cost of forming the defect. Antisites weren't sought beside a guest, while one of the host's own defects stands for any small group that was found with that atom less or more. Too few measurements could be compared to pass or fail our migration barriers in conducting compounds. The mean error of r²SCAN was 1.56 eV for 3 loosely measured activation energies of guests in films of TiN (205% of their size, with all of ours too high). Such measurements disagree widely, and a film may have open gaps between its grains. In MoSi2 and WSi2 a defect's energy can converge slowly with the cell's size. So a weak binding's sign may differ at a lower coverage. For Si sites at this twin the two cells' errors mostly cancel, so the perfect crystal's usual cell is kept. "}], "members": [{"member": "(211) twin boundary", "r²SCAN": -2.7, "PBEsol": -2.64, "RPBE": -2.4}, {"member": "(112)[1-10] symmetric tilt boundary", "r²SCAN": -3.04, "PBEsol": -3.2, "RPBE": -2.85}, {"member": "(114)[1-10] symmetric tilt boundary", "r²SCAN": -3.76, "PBEsol": -3.79, "RPBE": -3.43}], "agreement": {"margin": 0.05, "all methods": {"on_each_member's_sign": {"agree": 3, "disagree": 0}, "on_each_pair's_order": {"agree": 3, "disagree": 0}}, "PBEsol against r²SCAN": {"on_each_member's_sign": {"agree": 3, "disagree": 0}, "on_each_pair's_order": {"agree": 3, "disagree": 0}, "mean_difference": -0.0433, "mean_absolute_difference_as_percent_of_the_mean_size": 2.6, "mean_absolute_difference_in_changes_between_members_as_percent_of_their_mean_size": 20.8}, "RPBE against r²SCAN": {"on_each_member's_sign": {"agree": 3, "disagree": 0}, "on_each_pair's_order": {"agree": 3, "disagree": 0}, "mean_difference": 0.273, "mean_absolute_difference_as_percent_of_the_mean_size": 8.6, "mean_absolute_difference_in_changes_between_members_as_percent_of_their_mean_size": 13.2}}}, {"quantity": "migration barrier in the easiest direction less the perfect crystal's, in eV", "methods_and_checks": ["r²SCAN forms and saddles in the DFT code, from a learned potential's search, with the other methods as single points on those structures, scaled to their own lattices. They're at 0 K, with one defect in a small periodic cell. Each migration barrier counts from the lowest state in its own cell, so a boundary that binds the mover can have a higher one than the crystal and still carry more. A migration barrier leaves out the cost of forming the defect. Antisites weren't sought beside a guest, while one of the host's own defects stands for any small group that was found with that atom less or more. Too few measurements could be compared to pass or fail our migration barriers in conducting compounds. The mean error of r²SCAN was 1.56 eV for 3 loosely measured activation energies of guests in films of TiN (205% of their size, with all of ours too high). Such measurements disagree widely, and a film may have open gaps between its grains."], "members": [{"member": "(211) twin boundary", "r²SCAN": 2.13, "PBEsol": 2.12, "RPBE": 1.93}, {"member": "(112)[1-10] symmetric tilt boundary", "r²SCAN": 1.74, "PBEsol": 1.82, "RPBE": 1.61}, {"member": "(114)[1-10] symmetric tilt boundary", "r²SCAN": 1.63, "PBEsol": 1.48, "RPBE": 1.37}], "agreement": {"margin": 0.05, "all methods": {"on_each_member's_sign": {"agree": 3, "disagree": 0}, "on_each_pair's_order": {"agree": 3, "disagree": 0}}, "PBEsol against r²SCAN": {"on_each_member's_sign": {"agree": 3, "disagree": 0}, "on_each_pair's_order": {"agree": 3, "disagree": 0}, "mean_difference": -0.0267, "mean_absolute_difference_as_percent_of_the_mean_size": 4.4, "mean_absolute_difference_in_changes_between_members_as_percent_of_their_mean_size": 46.0}, "RPBE against r²SCAN": {"on_each_member's_sign": {"agree": 3, "disagree": 0}, "on_each_pair's_order": {"agree": 3, "disagree": 0}, "mean_difference": -0.197, "mean_absolute_difference_as_percent_of_the_mean_size": 10.7, "mean_absolute_difference_in_changes_between_members_as_percent_of_their_mean_size": 26.0}}}, {"quantity": "activation energy of that mover's dilute flux in the easiest direction less the perfect crystal's, in eV (with the segregation energy counted)", "methods_and_checks": [{"for": ["(112)[1-10] symmetric tilt boundary"], "about": "r²SCAN forms and saddles in the DFT code, from a learned potential's search, with the other methods as single points on those structures, scaled to their own lattices. They're at 0 K, with one defect in a small periodic cell. Each migration barrier counts from the lowest state in its own cell, so a boundary that binds the mover can have a higher one than the crystal and still carry more. A migration barrier leaves out the cost of forming the defect. Antisites weren't sought beside a guest, while one of the host's own defects stands for any small group that was found with that atom less or more. Too few measurements could be compared to pass or fail our migration barriers in conducting compounds. The mean error of r²SCAN was 1.56 eV for 3 loosely measured activation energies of guests in films of TiN (205% of their size, with all of ours too high). Such measurements disagree widely, and a film may have open gaps between its grains. In MoSi2 and WSi2 a defect's energy can converge slowly with the cell's size. So a weak binding's sign may differ at a lower coverage. For Si sites at this twin the two cells' errors mostly cancel, so the perfect crystal's usual cell is kept. "}, {"for": ["(114)[1-10] symmetric tilt boundary"], "about": "r²SCAN forms and saddles in the DFT code, from a learned potential's search, with the other methods as single points on those structures, scaled to their own lattices. They're at 0 K, with one defect in a small periodic cell. Each migration barrier counts from the lowest state in its own cell, so a boundary that binds the mover can have a higher one than the crystal and still carry more. A migration barrier leaves out the cost of forming the defect. Antisites weren't sought beside a guest, while one of the host's own defects stands for any small group that was found with that atom less or more. Too few measurements could be compared to pass or fail our migration barriers in conducting compounds. The mean error of r²SCAN was 1.56 eV for 3 loosely measured activation energies of guests in films of TiN (205% of their size, with all of ours too high). Such measurements disagree widely, and a film may have open gaps between its grains. The perfect crystal's energy, from which a segregation energy counts, is corrected to a cell of 432 sites, by a method's own change there, or else by that of r²SCAN (or RPBE, for RPBE+D4). In MoSi2 and WSi2 a defect's energy can converge slowly with the cell's size. So a weak binding's sign may differ at a lower coverage. "}], "members": [{"member": "(112)[1-10] symmetric tilt boundary", "r²SCAN": -1.3, "PBEsol": -1.38, "RPBE": -1.24}, {"member": "(114)[1-10] symmetric tilt boundary", "r²SCAN": -2.13, "PBEsol": -2.31, "RPBE": -2.06}], "agreement": {"margin": 0.05, "all methods": {"on_each_member's_sign": {"agree": 2, "disagree": 0}, "on_each_pair's_order": {"agree": 1, "disagree": 0}}, "PBEsol against r²SCAN": {"on_each_member's_sign": {"agree": 2, "disagree": 0}, "on_each_pair's_order": {"agree": 1, "disagree": 0}, "mean_difference": -0.13, "mean_absolute_difference_as_percent_of_the_mean_size": 7.6, "mean_absolute_difference_in_changes_between_members_as_percent_of_their_mean_size": 12.0}, "RPBE against r²SCAN": {"on_each_member's_sign": {"agree": 2, "disagree": 0}, "on_each_pair's_order": {"agree": 1, "disagree": 0}, "mean_difference": 0.065, "mean_absolute_difference_as_percent_of_the_mean_size": 3.8, "mean_absolute_difference_in_changes_between_members_as_percent_of_their_mean_size": 1.2}}}]}